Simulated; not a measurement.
{"formula": "Ca4Pd3Au", "space_group": "Pmm2", "property": "plasma frequency and Fermi velocity", "method": {"name": "r²SCAN", "program": "The DFT code and BoltzTraP2 26.3.1", "known_error": "In our tests on 28 metals, its plasma frequencies missed the measured ones by 13% in the median and were mostly too high, most of all in the magnets Fe and FeSn, at 1.7 and 2.6 times the measured."}, "notes": ["BoltzTraP2 interpolated the bands from 480 irreducible k-points. The sums over the Fermi surface are at 300 K, without spin–orbit coupling. The plasma frequency is Drude's, unscreened. All electrons are taken to have one mean free path λ, which isn't calculated. Correlations that make electrons heavier are left out."], "caution": "The crystal's structure or ground state is in some doubt; see the notes after the results.", "values": {"plasma_frequency_eV": 3.74, "rms_fermi_velocity_1e5_m_per_s": 6.08, "resistivity_times_mean_free_path_1e-16_ohm_m2": 22.8, "lowest_plasma_frequency_eV": 3.35, "highest_plasma_frequency_eV": 4.39, "resistivity_times_mean_free_path_along_best_axis_1e-16_ohm_m2": 18.7, "resistivity_times_mean_free_path_along_worst_axis_1e-16_ohm_m2": 26.0}, "structure": {"cell": {"a": 3.957, "b": 4.426, "c": 10.836}, "sites": [["Ca", "1a", 0, 0, 0], ["Ca", "1b", 0, 0.5, 0.2892], ["Ca", "1c", 0.5, 0, 0.5057], ["Ca", "1d", 0.5, 0.5, 0.7775], ["Pd", "1a", 0, 0, 0.7202], ["Pd", "1b", 0, 0.5, 0.5661], ["Pd", "1c", 0.5, 0, 0.2215], ["Au", "1d", 0.5, 0.5, 0.0653]], "relaxed_in": "r²SCAN", "starting_structure": "a guess, made by putting other elements into another crystal's structure, and relaxing or resizing it with learned potentials"}, "ground_state": {"method": "r²SCAN", "program": "dft", "energy_above_hull_meV_per_atom": 0, "magnetic_order": "none"}, "notes_on_the_results": {"notes": ["The plasma frequency is 4.39 eV along b, 3.40 along c and 3.35 along a, with a root mean square of 3.74. On their own k-mesh, these sums have 0.34 states per eV and atom at the Fermi level.", "The resistivity times λ is 18.7 × 10⁻¹⁶ Ω m² along b, 25.1 along a and 26.0 along c, with a harmonic mean of 22.8.", "The remaining notes are on the crystal's structure and ground state.", "Learned potentials relaxed some other structures of this formula and put them higher, and DFT didn't calculate them, so one may still be lower."]}, "run_times": {"this_property": ["r²SCAN single point with band energies (8 atoms, 240 k-points, bands at 82 k-points): 45 s on 4 vCPUs (AMD EPYC).", "r²SCAN single point with band energies, 4 runs (8 atoms, 240 k-points): from 15 s (bands at 198 k-points) to 38 s (bands at 480 k-points) on 16 vCPUs (AMD EPYC), summing to 92 s.", "BoltzTraP2, band interpolation and Boltzmann transport, 3 runs (8 atoms, 3 bands): from 4 s (198 irreducible k-points) to 6 s (480 irreducible k-points) on 4 vCPUs (AMD EPYC), summing to 15 s.", "Together these used 29 vCPU-minutes."]}}